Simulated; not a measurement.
{"material": "amorphous As₄₉Ge₈Se₄₃", "family": "chalcogenide glasses", "design": {"Ge": 8, "As": 49, "Sb": 0, "Si": 0, "Ga": 0, "chalcogens": {"Se": 100}}, "nominal_atomic_percent": {"As": 49, "Ge": 8, "Se": 43.0}, "method": "One small cell of this glass, which a learned potential quenched from the melt. r²SCAN-D3 in the DFT code relaxed the atoms without spin, in a cell whose volume the potential had set, and HSE06 was run on the result. A gap lies between a cell's highest filled and lowest empty levels at Γ. The gap without tail states leaves about four orbitals per hundred atoms out of each band. The formation energy is from the elements' crystals, with no correction. The quench is many orders of magnitude faster than any real melt's, and the glass has no hydrogen or pores, so a deposited film may be denser or lighter. This composition may crystallise or unmix when it is really melted. In tests r²SCAN-D3 lowered the potential's resting cells by 20 to 75 meV/atom, so the potential's structures are approximate.", "check_against_measurements": "None of these values has been checked against measurements.", "atoms_in_the_cell": {"As": 38, "Ge": 6, "Se": 34}, "shows_crystalline_order": false, "formation_energy_ev_per_atom": -0.029, "r2scan_gap_ev": 0.904, "r2scan_gap_without_tail_states_ev": 1.541, "hse06_gap_ev": 1.304, "hse06_gap_without_tail_states_ev": 1.988, "relaxation": {"converged": true, "steps": 12, "energy_change_ev": -1.626, "largest_force_left_ev_per_angstrom": 0.027}, "structure_from_the_learned_potential": {"cubic_cell_side_angstrom": 13.222, "positions_angstrom": {"As": [[6.695, 3.776, 9.852], [5.423, 10.006, 0.011], [9.182, 1.81, 3.621], [11.44, 6.603, 2.528], [12.516, 0.422, 4.107], [0.376, 1.951, 10.752], [12.734, 7.917, 12.65], [2.546, 11.181, 10.079], [6.271, 5.792, 6.81], [5.096, 8.999, 3.753], [8.225, 1.995, 1.309], [10.413, 12.933, 2.971], [2.343, 0.248, 9.084], [1.437, 5.799, 3.842], [5.695, 8.204, 6.984], [3.596, 8.335, 5.64], [6.123, 5.277, 11.748], [0.838, 1.903, 1.053], [13.086, 7.119, 5.778], [0.696, 12.064, 2.716], [4.683, 4.509, 8.231], [6.161, 4.914, 4.414], [5.336, 12.046, 7.412], [7.197, 0.846, 4.726], [4.624, 2.43, 6.847], [7.815, 8.072, 10.897], [2.58, 7.605, 8.824], [0.861, 6.067, 9.728], [0.837, 4.282, 7.943], [11.887, 7.041, 9.198], [4.779, 0.831, 8.746], [3.67, 6.23, 1.354], [8.717, 5.984, 7.59], [8.854, 12.84, 6.186], [5.631, 7.08, 10.14], [5.895, 11.526, 11.28], [4.793, 10.483, 9.304], [1.518, 9.808, 8.295]], "Ge": [[5.619, 6.789, 2.844], [12.58, 9.416, 9.372], [9.109, 5.7, 2.168], [5.216, 2.237, 12.687], [3.81, 12.45, 1.128], [12.021, 12.872, 8.235]], "Se": [[7.021, 2.421, 6.539], [3.235, 5.962, 5.485], [2.781, 0.041, 3.104], [11.107, 7.787, 4.609], [1.998, 7.646, 2.426], [11.073, 10.679, 8.039], [0.026, 12.885, 0.561], [12.374, 4.922, 6.328], [8.048, 10.469, 11.175], [8.614, 8.171, 8.62], [2.898, 4.248, 2.413], [9.357, 3.991, 0.524], [8.955, 4.477, 9.453], [0.974, 13.139, 7.152], [3.59, 7.971, 11.047], [6.088, 11.858, 1.471], [8.561, 4.888, 4.33], [4.028, 4.147, 11.873], [5.942, 2.7, 1.718], [12.65, 2.497, 2.939], [12.703, 3.101, 12.678], [7.062, 8.902, 5.127], [3.059, 10.322, 0.422], [10.457, 1.163, 7.194], [7.085, 1.791, 11.273], [7.656, 11.792, 8.012], [12.546, 10.106, 11.623], [11.272, 8.588, 1.213], [11.108, 6.612, 11.443], [9.86, 11.289, 4.624], [7.475, 7.249, 1.406], [3.481, 0.633, 12.452], [12.325, 3.145, 9.13], [12.136, 0.024, 10.601]]}}, "structure_relaxed_by_dft": {"cubic_cell_side_angstrom": 13.222, "positions_angstrom": {"As": [[6.774, 3.683, 9.577], [5.299, 9.947, 13.159], [9.402, 1.854, 3.777], [11.218, 6.601, 2.514], [12.621, 0.405, 4.238], [0.471, 2.21, 10.81], [12.665, 7.733, 12.671], [2.716, 11.202, 10.092], [6.036, 5.996, 6.571], [4.737, 8.923, 3.654], [8.457, 1.91, 1.346], [10.509, 12.855, 3.178], [2.388, 0.281, 9.143], [1.091, 5.768, 3.778], [5.241, 8.307, 6.943], [3.211, 8.255, 5.457], [6.442, 5.109, 11.564], [0.827, 1.889, 1.055], [13.086, 7.125, 5.584], [0.785, 12.066, 2.854], [4.847, 4.536, 8.17], [5.806, 4.885, 4.337], [5.465, 12.092, 7.521], [7.431, 0.784, 4.804], [4.65, 2.452, 6.759], [7.851, 7.94, 10.572], [2.691, 7.733, 8.882], [0.941, 6.138, 9.595], [0.868, 4.355, 7.837], [11.992, 7.173, 9.05], [4.735, 0.899, 8.729], [3.415, 6.109, 1.198], [8.493, 6.388, 7.095], [8.953, 12.869, 6.388], [5.58, 6.949, 10.152], [6.03, 11.532, 11.352], [4.965, 10.499, 9.377], [1.655, 9.894, 8.285]], "Ge": [[5.325, 6.74, 2.713], [12.79, 9.482, 9.473], [8.895, 5.731, 2.233], [5.565, 2.087, 12.833], [3.919, 12.389, 1.286], [12.23, 12.943, 8.288]], "Se": [[7.044, 2.445, 6.481], [2.901, 5.848, 5.453], [2.847, 0.103, 3.184], [11.011, 7.787, 4.581], [1.806, 7.599, 2.428], [11.198, 10.806, 8.268], [13.215, 12.835, 0.745], [12.329, 4.932, 6.317], [8.043, 10.143, 11.453], [8.234, 8.502, 8.239], [2.865, 4.081, 2.168], [9.354, 4.031, 0.633], [8.83, 4.707, 8.727], [1.099, 13.2, 7.1], [3.601, 7.867, 11.16], [6.13, 11.601, 1.563], [8.219, 4.722, 4.248], [4.371, 3.959, 11.924], [6.157, 2.443, 1.932], [12.801, 2.475, 3.076], [12.512, 2.991, 12.761], [6.656, 9.141, 5.157], [2.961, 10.398, 0.478], [10.545, 1.199, 7.345], [7.514, 1.616, 11.755], [7.769, 12.014, 8.258], [12.859, 9.977, 11.79], [10.977, 8.44, 1.012], [10.998, 6.837, 11.178], [9.936, 11.284, 4.925], [7.307, 7.309, 1.464], [3.734, 0.563, 12.574], [12.324, 3.344, 9.182], [12.482, 0.09, 10.613]]}}, "run_times": ["a learned potential's quench at 0.5 K/ps in LAMMPS, 4 melts to a run, 4 runs (400 atoms): 4,697 to 4,835 s each on 4 vCPUs (Intel Xeon).", "a learned potential's quench of 6 small cells in LAMMPS (81 atoms): 305 s on 4 vCPUs (AMD EPYC).", "r²SCAN-D3 relaxation, 6 runs (78 to 82 atoms): 130 to 487 s each on 16 vCPUs (AMD EPYC, Intel Xeon).", "r²SCAN-D3 single point, 6 runs (78 to 82 atoms): 12 to 22 s each on 16 vCPUs (AMD EPYC, Intel Xeon).", "HSE06 single point, 6 runs (78 to 82 atoms): 40 to 50 s each on 16 vCPUs (AMD EPYC)."]}